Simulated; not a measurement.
{"series": "Adsorption of CO on TiN(111), beyond DFT", "what_changes": "how the surface is ended", "about": "These values are gathered from the members' own records, and the series may have further members that aren't given here. A pair of members is compared in the methods that have both. The methods disagree on it if two put it in opposite orders, each by more than any stated margin, and it's otherwise too close to tell if one is within that margin. Signs are counted likewise. A percentage is null where the mean size is within the margin. Agreement between methods doesn't show that they're right.", "quantities": [{"quantity": "adsorption energy, in eV", "methods_and_checks": ["Plane-wave PAW DFT, with one adsorbate in a periodic slab's cell. A learned potential proposed the poses, r²SCAN+rVV10 relaxed the best, and the other functionals took its lowest structure, which they relaxed again on metals and left as it was elsewhere, so another form may be lower in them. Each value is for the lowest structure found in which the adsorbate stays whole, counted from the clean slab and the free adsorbate, and is negative for binding. A member that reacted in every start, or in effect in its lowest structure, is missing. Reactions weren't searched for and no barrier was calculated, so a member with no remark on a lower product may be only metastable too. Members can also differ in their cell, as each one's coverage shows, and unlike surfaces in their slab's thickness and in how fully they're ended. The methods beyond DFT are single points on r²SCAN+rVV10's structures. The RPA takes the whole slab and PBEsol's orbitals, and rSE adds renormalised single excitations. A CCSD(T)-corrected value is RPA+rSE's on the slab, or failing that r²SCAN+rVV10's, plus CCSD(T)'s difference from it on a capped cluster."], "members": [{"member": "TiN(111), with a full layer of NH in the places of the next N", "note": "1.1 per nm²; C bonded to the surface's N at 1.21 Å, with 1 N–H bond of the slab opened; in r²SCAN+rVV10 its class is unchecked against measurements; in RPA its class is unchecked against measurements", "RPA": -0.22, "r²SCAN+rVV10": -0.57, "rev-vdW-DF2": -0.68, "vdW-DF2": -0.11, "RPBE": -0.24}, {"member": "TiN(111), with a full layer of O in the places of the next N", "note": "1.1 per nm²; no bond to the surface; in r²SCAN+rVV10 its class is unchecked against measurements; in RPA its class is unchecked against measurements", "RPA": -0.09, "r²SCAN+rVV10": -0.13, "rev-vdW-DF2": -0.11, "vdW-DF2": -0.13}, {"member": "TiN(111), with a full layer of O in the places of the next N, and H on one O in three", "note": "1.1 per nm²; no bond to the surface; in r²SCAN+rVV10 its class is unchecked against measurements; in RPA its class is unchecked against measurements", "RPA": -0.17, "r²SCAN+rVV10": -0.27, "rev-vdW-DF2": -0.24, "vdW-DF2": -0.24}], "agreement": {"margin": 0.05, "all methods": {"on_each_member's_sign": {"agree": 3, "disagree": 0}, "on_each_pair's_order": {"agree": 1, "disagree": 1, "too_close_to_tell": 1}}, "r²SCAN+rVV10 against RPA": {"on_each_member's_sign": {"agree": 3, "disagree": 0}, "on_each_pair's_order": {"agree": 2, "disagree": 0, "too_close_to_tell": 1}, "mean_difference": -0.163, "mean_absolute_difference_as_percent_of_the_mean_size": 102.1, "mean_absolute_difference_in_changes_between_members_as_percent_of_their_mean_size": 238.5}, "rev-vdW-DF2 against RPA": {"on_each_member's_sign": {"agree": 3, "disagree": 0}, "on_each_pair's_order": {"agree": 2, "disagree": 0, "too_close_to_tell": 1}, "mean_difference": -0.183, "mean_absolute_difference_as_percent_of_the_mean_size": 114.6, "mean_absolute_difference_in_changes_between_members_as_percent_of_their_mean_size": 338.5}, "vdW-DF2 against RPA": {"on_each_member's_sign": {"agree": 3, "disagree": 0}, "on_each_pair's_order": {"agree": 1, "disagree": 0, "too_close_to_tell": 2}, "mean_difference": 0.0, "mean_absolute_difference_as_percent_of_the_mean_size": 45.8, "mean_absolute_difference_in_changes_between_members_as_percent_of_their_mean_size": 138.5}}}]}